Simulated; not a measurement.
{"material": "Fddd Sc₂Te₃(001) on Pm-3m RbGeI₃(110)", "family": "junctions of semiconductors and insulators", "design": {"substrate": "RbGeI3", "film": "Sc2Te3", "fit": 1}, "method": "One abrupt interface between two stoichiometric slabs in vacuum, at 0 K, with the film strained to the substrate. Indices are on the axes of each space group's standard setting. Each crystal was relaxed beforehand in r²SCAN+rVV10 in VASP. The learned potential PET-MAD ranked its faces and endings, and with D3 chose the arrangement, and but for magnetic metals and some other magnets set the film's thinning and inner displacements and each slab's far face, which DFT holds as they are. r²SCAN+rVV10 in our DFT code (PAW, 480 eV, dipole correction) relaxed up to 6 Å on each side of the interface, and the same atoms of each slab alone, for up to three pairs of endings. The values are those of the pair with the highest work of separation less the cost of its two cuts, which is the potential's less what the bare slabs gain in DFT. Band edges are those of the unstrained bulk crystals in HSE06, plus any spin–orbit shift from r²SCAN in VASP, lined up by the atoms' potentials in each slab's middle, and followed to the interface along any field there.", "check_against_measurements": {"summary": "The valence offsets were compared with published measurements on 103 pairs, whatever face was measured, and the conduction offsets on 40, many of them derived from measured gaps. They were 0.91 and 0.93 eV off (root mean square). Half of the valence offsets were within 0.38 eV, but 19 missed by over 1 eV, and the worst by 3.9 eV. Sorted afterwards, those with a face that is said to be made neutral by a partly filled plane, or with a warning of a field, did no better than predicting no change, and those with a gap of over 6 eV were about 1.2 eV off. The work and the dipole are unchecked. About a fifth of the library was added after this comparison: most of its magnets, ordered alloys and semimetals, every crystal of over 24 atoms, and those with Pr, Nd or a noble gas.", "properties": {"valence offset": {"bar": "missed, with a mean error in a change of 0.92 eV, against a bar of 0.35 and 1.76 for predicting no change", "least_change_taken_as_resolved": "0.95 eV"}, "conduction offset": {"bar": "missed, with a mean error in a change of 0.70 eV, against a bar of 0.35 and 1.42 for predicting no change", "least_change_taken_as_resolved": "0.95 eV"}}}, "warnings": ["Nothing tests how far the two crystals would react in time, or whether this interface could be grown. Other faces, endings or oxygen contents can give very different values."], "caution": "Some of these results are doubtful; see the notes after them.", "substrate": {"formula": "RbGeI3", "space_group": "Pm-3m", "lattice_lengths_A": [5.826, 5.826, 5.826], "face": "(110)", "cells_in_the_ending": 1, "outer_planes_before_relaxing": "I, RbGeI at 2.1 Å (the cut goes through a plane of I₂, and leaves it partly filled, with I)", "on_the_relaxed_bare_face": "each element's outermost atom lies at a depth of 0.0 Å for I, 1.4 Å for Ge and 2.1 Å for Rb", "hse06_gap_eV": 0.36, "r2scan_rvv10_gap_without_spin_orbit_coupling_eV": 0.33, "spin_orbit_coupling_included": true, "bare_ionisation_energy_eV": 4.84, "bare_electron_affinity_eV": 4.48}, "film": {"formula": "Sc2Te3", "space_group": "Fddd", "lattice_lengths_A": [8.261, 11.688, 24.725], "face": "(001)", "cells_in_the_ending": 1, "outer_planes_before_relaxing": "ScTe₂, Sc₂Te₂ at 2.1 Å", "on_the_relaxed_bare_face": "each element's outermost atom lies at a depth of 0.0 Å for Te and 0.5 Å for Sc", "note": "The lattice lengths are the unstrained crystal's, and the bare levels the strained film's.", "hse06_gap_eV": 0.33, "r2scan_rvv10_gap_without_spin_orbit_coupling_eV": 0.25, "spin_orbit_coupling_included": true, "bare_ionisation_energy_eV": 4.73, "bare_electron_affinity_eV": 4.4}, "fit": "2 cells of Sc₂Te₃(001) on 2 of RbGeI₃(110), with [100] along [1-10], in 96.0 Å² and 140 atoms; the film is strained by −0.3% and −0.3% in the plane and +0.2% along its normal", "values": {"valence_offset_eV": 0.8, "conduction_offset_eV": 0.77, "work_of_separation_J_per_m2": 0.29, "shortest_distance_across_A": 3.04, "interface_dipole_eV": 0.69, "alignment": "a broken gap (type III), with the lower conduction edge in RbGeI₃ and the higher valence edge in Sc₂Te₃"}, "standard_errors": {"valence_offset_eV": 0.2, "conduction_offset_eV": 0.2, "interface_dipole_eV": 0.2}, "definitions": {"valence_offset_eV": "The film's valence edge less the substrate's.", "conduction_offset_eV": "The film's conduction edge less the substrate's.", "work_of_separation_J_per_m2": "The energy to part the interface into two relaxed slabs, with the film still strained.", "shortest_distance_across_A": "The shortest distance between an atom of the substrate and one of the film.", "interface_dipole_eV": "How far joining raises the film's levels against the substrate's, from where a common vacuum level puts them.", "standard_errors": "Rough allowances for tied endings, a field in a slab, charge in r²SCAN's bands or a semimetal's gap on the k-mesh. They aren't statistical, and leave out the method's own error."}, "search": ["the learned potential PET-MAD, with D3's dispersion, relaxed 32 placings, and has a work of separation of 0.30 J/m² for this one", "RbGeI₃ ends, before relaxing and in one cell of its face, in I, RbGeI at 2.1 Å (the cut goes through a plane of I₂, and leaves it partly filled, with I)", "Sc₂Te₃ ends, before relaxing and in one cell of its face, in ScTe₂, Sc₂Te₂ at 2.1 Å"], "other_endings": [], "bonding": "shortest distance across 3.04 Å (Sc–I, the film's atom first); contacts within 1.17 times their covalent radii and 0.7 Å of both atoms' shortest: Sc–I 2.1 per nm² at 3.04–3.13 Å, Te–Rb 2.1 per nm² at 3.87–3.88 Å", "structure": {"cell_A": [[0.0, 8.239, 0.0], [-11.652, 0.0, 0.0], [0.0, 0.0, 64.0]], "symbols": "I Rb Ge I I I Rb Ge I I I Rb Ge I I I Rb Ge I I I Rb Ge I I I Rb Ge I I I Rb Ge I I I Rb Ge I I I Rb Ge I I I Rb Ge I I I Rb Ge I I I Rb Ge I I Te Te Sc Sc Te Te Sc Sc Te Te Te Te Sc Sc Te Te Sc Sc Te Te Te Te Sc Sc Te Te Sc Sc Te Te Te Te Sc Sc Te Te Sc Sc Te Te Te Te Sc Sc Te Te Sc Sc Te Te Te Te Sc Sc Te Te Sc Sc Te Te Te Te Sc Sc Te Te Sc Sc Te Te Te Te Sc Sc Te Te Sc Sc Te Te", "substrate_atoms": 60, "positions_from_the_learned_potential_A": [[-2.89, 2.89, 7.64], [-5.82, 4.06, 9.73], [-2.86, 0.57, 9.06], [-5.86, 0.08, 9.1], [-2.92, 5.96, 11.21], [-2.91, 1.71, 11.59], [-5.83, 0.0, 13.43], [-2.91, 4.12, 13.43], [-5.83, 4.12, 13.43], [-2.91, 2.06, 15.49], [-2.91, 6.18, 15.49], [-5.83, 4.12, 17.55], [-2.91, 0.0, 17.55], [-5.83, 0.0, 17.55], [-2.91, 6.18, 19.61], [-2.91, 2.06, 19.61], [-5.83, 0.0, 21.67], [-2.91, 4.12, 21.67], [-5.83, 4.12, 21.67], [-2.91, 2.06, 23.73], [-2.91, 6.18, 23.73], [-5.83, 4.12, 25.79], [-2.91, 0.0, 25.79], [-5.83, 0.0, 25.79], [-2.91, 5.72, 27.57], [-2.9, 1.66, 28.18], [-5.88, 0.0, 29.73], [-3.08, 4.3, 29.91], [-5.81, 3.99, 29.74], [-3.01, 6.69, 31.48], [-8.72, 2.89, 7.64], [-11.64, 4.06, 9.73], [-8.69, 0.57, 9.06], [-0.03, 0.08, 9.1], [-8.74, 5.96, 11.21], [-8.73, 1.71, 11.59], [0.0, 0.0, 13.43], [-8.74, 4.12, 13.43], [0.0, 4.12, 13.43], [-8.74, 2.06, 15.49], [-8.74, 6.18, 15.49], [0.0, 4.12, 17.55], [-8.74, 0.0, 17.55], [0.0, 0.0, 17.55], [-8.74, 6.18, 19.61], [-8.74, 2.06, 19.61], [0.0, 0.0, 21.67], [-8.74, 4.12, 21.67], [0.0, 4.12, 21.67], [-8.74, 2.06, 23.73], [-8.74, 6.18, 23.73], [0.0, 4.12, 25.79], [-8.74, 0.0, 25.79], [0.0, 0.0, 25.79], [-8.72, 5.74, 27.61], [-8.74, 1.76, 28.19], [-0.05, 8.21, 29.74], [-8.92, 4.34, 29.95], [-11.63, 4.03, 29.76], [-8.81, 6.88, 31.46], [-8.69, 6.86, 56.35], [-3.19, 6.85, 56.36], [-5.94, 6.86, 55.8], [-3.03, 4.8, 54.3], [-5.93, 4.68, 54.09], [-5.95, 0.81, 54.09], [-3.02, 0.68, 54.3], [-5.94, 6.86, 52.11], [-3.04, 6.87, 52.18], [-8.84, 6.85, 52.17], [-5.94, 0.68, 50.1], [-5.93, 4.8, 50.1], [-3.02, 0.68, 50.07], [-5.93, 6.86, 48.05], [-8.85, 6.89, 48.03], [-3.02, 6.83, 48.04], [-5.93, 2.74, 48.03], [-3.02, 0.68, 46.0], [-5.94, 4.8, 45.97], [-5.94, 0.68, 45.97], [-3.03, 6.86, 43.9], [-8.84, 6.86, 43.9], [-0.11, 6.86, 43.87], [-8.85, 4.8, 41.85], [-5.93, 0.65, 41.84], [-5.94, 4.83, 41.84], [-8.85, 0.68, 41.83], [-5.94, 2.74, 39.8], [-8.84, 6.86, 39.78], [-3.03, 6.86, 39.78], [-5.92, 4.8, 37.75], [-5.94, 0.68, 37.74], [-8.85, 0.69, 37.71], [-5.93, 2.75, 35.62], [-3.03, 7.03, 35.81], [-8.84, 6.7, 35.8], [-5.93, 6.86, 35.63], [-3.02, 4.98, 33.94], [-6.02, 0.69, 33.57], [-5.85, 4.8, 33.64], [-2.86, 2.74, 56.35], [-9.01, 2.73, 56.36], [-0.11, 2.74, 55.8], [-8.85, 0.68, 54.3], [-0.1, 0.56, 54.09], [-0.12, 4.93, 54.09], [-8.85, 4.8, 54.3], [-0.11, 2.74, 52.11], [-8.86, 2.75, 52.18], [-3.01, 2.73, 52.17], [-0.12, 4.8, 50.1], [-0.1, 0.68, 50.1], [-8.85, 4.8, 50.07], [-0.11, 2.74, 48.05], [-3.02, 2.77, 48.03], [-8.85, 2.71, 48.04], [-0.11, 6.86, 48.03], [-8.85, 4.8, 46.0], [-0.11, 0.68, 45.97], [-0.11, 4.8, 45.97], [-8.85, 2.74, 43.9], [-3.02, 2.74, 43.9], [-5.93, 2.74, 43.87], [-3.02, 0.68, 41.85], [-0.11, 4.77, 41.84], [-0.11, 0.71, 41.84], [-3.02, 4.8, 41.83], [-0.11, 6.86, 39.8], [-3.02, 2.74, 39.78], [-8.85, 2.74, 39.78], [-0.1, 0.68, 37.74], [-0.12, 4.8, 37.75], [-3.02, 4.79, 37.73], [-0.11, 6.86, 35.63], [-8.86, 2.73, 35.64], [-3.01, 2.71, 35.68], [-0.11, 2.74, 35.61], [-8.85, 0.46, 33.87], [-0.2, 4.79, 33.64], [-0.02, 0.69, 33.57]], "relaxed_positions_A": [[-2.89, 2.89, 7.64], [-5.82, 4.06, 9.73], [-2.86, 0.57, 9.06], [-5.86, 0.08, 9.1], [-2.92, 5.96, 11.21], [-2.91, 1.71, 11.59], [-5.83, 0.0, 13.43], [-2.91, 4.12, 13.43], [-5.83, 4.12, 13.43], [-2.91, 2.06, 15.49], [-2.91, 6.18, 15.49], [-5.83, 4.12, 17.55], [-2.91, 0.0, 17.55], [-5.83, 0.0, 17.55], [-2.91, 6.18, 19.61], [-2.91, 2.06, 19.61], [-5.83, 0.0, 21.67], [-2.91, 4.12, 21.67], [-5.83, 4.12, 21.67], [-2.91, 2.06, 23.73], [-2.91, 6.18, 23.73], [-5.83, 4.12, 25.79], [-2.91, 0.0, 25.79], [-5.83, 0.0, 25.79], [-2.9, 5.74, 27.56], [-2.9, 1.68, 28.11], [-5.87, 0.03, 29.74], [-3.08, 4.38, 29.92], [-5.8, 4.04, 29.74], [-3.02, 6.71, 31.47], [-8.72, 2.89, 7.64], [-11.64, 4.06, 9.73], [-8.69, 0.57, 9.06], [-0.03, 0.08, 9.1], [-8.74, 5.96, 11.21], [-8.73, 1.71, 11.59], [0.0, 0.0, 13.43], [-8.74, 4.12, 13.43], [0.0, 4.12, 13.43], [-8.74, 2.06, 15.49], [-8.74, 6.18, 15.49], [0.0, 4.12, 17.55], [-8.74, 0.0, 17.55], [0.0, 0.0, 17.55], [-8.74, 6.18, 19.61], [-8.74, 2.06, 19.61], [0.0, 0.0, 21.67], [-8.74, 4.12, 21.67], [0.0, 4.12, 21.67], [-8.74, 2.06, 23.73], [-8.74, 6.18, 23.73], [0.0, 4.12, 25.79], [-8.74, 0.0, 25.79], [0.0, 0.0, 25.79], [-8.73, 5.76, 27.58], [-8.74, 1.73, 28.09], [-0.05, 8.23, 29.75], [-8.91, 4.46, 29.99], [-11.62, 4.07, 29.76], [-8.8, 6.87, 31.44], [-8.69, 6.87, 56.38], [-3.19, 6.86, 56.39], [-5.94, 6.87, 55.83], [-3.03, 4.81, 54.34], [-5.93, 4.68, 54.13], [-5.95, 0.82, 54.12], [-3.02, 0.69, 54.33], [-5.94, 6.87, 52.14], [-3.04, 6.88, 52.21], [-8.84, 6.86, 52.21], [-5.94, 0.69, 50.13], [-5.93, 4.81, 50.13], [-3.02, 0.69, 50.1], [-5.93, 6.87, 48.08], [-8.85, 6.9, 48.07], [-3.02, 6.84, 48.07], [-5.93, 2.75, 48.06], [-3.02, 0.69, 46.03], [-5.94, 4.81, 46.01], [-5.94, 0.69, 46.01], [-3.03, 6.86, 43.93], [-8.84, 6.87, 43.93], [-0.11, 6.87, 43.91], [-8.85, 4.8, 41.88], [-5.93, 0.66, 41.87], [-5.94, 4.84, 41.87], [-8.85, 0.69, 41.86], [-5.94, 2.75, 39.84], [-8.84, 6.87, 39.81], [-3.03, 6.87, 39.81], [-5.93, 4.8, 37.74], [-5.94, 0.69, 37.74], [-8.85, 0.69, 37.76], [-5.93, 2.75, 35.63], [-3.03, 7.03, 35.81], [-8.84, 6.72, 35.8], [-5.93, 6.87, 35.65], [-3.02, 4.97, 33.96], [-6.05, 0.7, 33.56], [-5.83, 4.81, 33.63], [-2.86, 2.75, 56.38], [-9.01, 2.74, 56.39], [-0.11, 2.75, 55.83], [-8.85, 0.69, 54.34], [-0.1, 0.57, 54.13], [-0.12, 4.94, 54.12], [-8.85, 4.81, 54.33], [-0.11, 2.75, 52.14], [-8.86, 2.76, 52.21], [-3.01, 2.74, 52.21], [-0.12, 4.81, 50.13], [-0.1, 0.69, 50.13], [-8.85, 4.81, 50.1], [-0.11, 2.75, 48.08], [-3.02, 2.78, 48.07], [-8.85, 2.72, 48.07], [-0.11, 6.87, 48.06], [-8.85, 4.81, 46.03], [-0.11, 0.69, 46.01], [-0.11, 4.81, 46.01], [-8.85, 2.74, 43.93], [-3.02, 2.75, 43.93], [-5.93, 2.75, 43.91], [-3.02, 0.68, 41.88], [-0.11, 4.78, 41.87], [-0.11, 0.72, 41.87], [-3.02, 4.81, 41.86], [-0.11, 6.87, 39.84], [-3.02, 2.75, 39.81], [-8.85, 2.75, 39.81], [-0.1, 0.68, 37.74], [-0.11, 4.81, 37.74], [-3.02, 4.8, 37.77], [-0.11, 6.87, 35.65], [-8.86, 2.76, 35.68], [-3.01, 2.71, 35.7], [-0.12, 2.75, 35.62], [-8.85, 0.53, 33.93], [-0.21, 4.8, 33.63], [-0.0, 0.71, 33.56]], "largest_force_eV_per_A": 0.028}, "notes_on_the_results": {"warnings": ["RbGeI₃'s bare levels, and so the dipole, are those of its partly filled plane, and may be far from a real surface's. So may the line-up, where the crystals hardly bond.", "r²SCAN all but closes Sc₂Te₃'s gap, so its edges are less sure.", "In r²SCAN's narrower gaps the two crystals' bands overlap, so charge that passes between them may make the offsets too small."]}, "run_times": ["structure search with the learned potential PET-MAD and D3 (140 atoms): 255 s on 16 vCPUs (AMD EPYC).", "r²SCAN+rVV10 potentials and edges of a bulk crystal in our DFT code, 2 runs (5 to 20 atoms): 12 to 26 s each on 16 vCPUs (Intel Xeon).", "HSE06 band edges of a bulk crystal in our DFT code (5 atoms): 18 s on 16 vCPUs (AMD EPYC).", "HSE06 band edges of a bulk crystal in our DFT code (20 atoms): 36 s on 60 vCPUs (AMD EPYC).", "r²SCAN+rVV10 relaxation of a slab in our DFT code, 3 runs (60 to 140 atoms): 82 to 1,088 s each on 16 vCPUs (Intel Xeon).", "r²SCAN+rVV10 single point of a slab in our DFT code, 3 runs (60 to 140 atoms): 105 to 458 s each on 16 vCPUs (Intel Xeon)."]}